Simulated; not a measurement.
{"formula": "MgRh3Ga2", "space_group": "P6/mmm", "property": "plasma frequency and Fermi velocity", "method": {"name": "r²SCAN", "program": "The DFT code and BoltzTraP2 26.3.1", "known_error": "In our tests on 28 metals, its plasma frequencies missed the measured ones by 13% in the median and were mostly too high, most of all in the magnets Fe and FeSn, at 1.7 and 2.6 times the measured."}, "notes": ["BoltzTraP2 interpolated the bands from 1098 irreducible k-points. The sums over the Fermi surface are at 300 K, without spin–orbit coupling. The plasma frequency is Drude's, unscreened. All electrons are taken to have one mean free path λ, which isn't calculated. Correlations that make electrons heavier are left out."], "structure": {"cell": {"a": 5.497, "c": 3.777}, "sites": [["Mg", "1a", 0, 0, 0], ["Rh", "3g", 0.5, 0, 0.5], ["Ga", "2c", "1/3", "2/3", 0]], "relaxed_in": "r²SCAN", "starting_structure": "a guess, made by putting other elements into a known structure and scaling its cell"}, "values": {"plasma_frequency_eV": 5.11, "rms_fermi_velocity_1e5_m_per_s": 5.39, "resistivity_times_mean_free_path_1e-16_ohm_m2": 12.2, "lowest_plasma_frequency_eV": 3.26, "highest_plasma_frequency_eV": 7.56, "resistivity_times_mean_free_path_along_best_axis_1e-16_ohm_m2": 5.91, "resistivity_times_mean_free_path_along_worst_axis_1e-16_ohm_m2": 25.8}, "ground_state": {"method": "r²SCAN", "program": "dft", "energy_above_hull_meV_per_atom": 387, "magnetic_order": "none"}, "notes_on_the_results": {"notes": ["The plasma frequency is 3.26 eV in the ab plane and 7.56 along c, with a root mean square of 5.11. On their own k-mesh, these sums have 0.57 states per eV and atom at the Fermi level.", "The resistivity times λ is 25.8 × 10⁻¹⁶ Ω m² in the ab plane and 5.91 along c, with a harmonic mean of 12.2.", "The remaining notes are on the crystal's structure and ground state.", "The crystal lies 387 meV per atom above another structure of this formula, one built by analogy with a form of TmRh₃Ga₂, in space group P-3m1."]}, "run_times": {"this_property": ["r²SCAN single point with band energies, 5 runs (6 atoms, 539 k-points): from 7 s (bands at 84 k-points) to 85 s (bands at 320 k-points) on 4 vCPUs, summing to 3.4 min.", "r²SCAN single point with band energies, 2 runs (6 atoms, 539 k-points): 8 s (bands at 429 k-points) and 13 s (bands at 1,098 k-points) on 16 vCPUs (Intel Xeon).", "BoltzTraP2, band interpolation and Boltzmann transport, 4 runs (6 atoms, 7 bands): from 5 s (84 irreducible k-points) to 14 s (1,098 irreducible k-points) on 4 vCPUs (AMD EPYC), summing to 32 s.", "Together these used 21 vCPU-minutes."]}}